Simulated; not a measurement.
{"formula": "La3Rh2Ir", "space_group": "C2/m", "property": "Bader charges", "method": {"name": "r²SCAN, with Bader's analysis of the density", "program": "our DFT code", "known_error": "In our tests on over 100 crystals, our DFT code's and VASP's mean charges of an element differed by 0.01 e in the median, and by about 0.3 e at most, in perchlorates, where our DFT code's match a calculation with all the electrons."}, "notes": ["A Bader charge is not an oxidation state: in a salt it's usually smaller, and in an alloy it also counts how the atoms share the space.", "Our own script averages the atoms' charges, and gives any maximum of the density on a bond between two like atoms of a non-metal or metalloid to those atoms.", "Electrons between the atoms, as in an electride, count as an atom's unless the density has a maximum there.", "The values leave out spin–orbit coupling."], "structure": {"cell": {"a": 14.005, "b": 4.425, "c": 9.656, "beta": 94.22}, "sites": [["La", "4i", 0.0273, 0, 0.3064], ["La", "4i", 0.3058, 0, 0.361], ["La", "4i", 0.362, 0, 0.9715], ["Rh", "4i", 0.1672, 0, 0.8333], ["Rh", "4i", 0.3324, 0, 0.6656], ["Ir", "2a", 0, 0, 0], ["Ir", "2d", 0, 0.5, 0.5]], "relaxed_in": "r²SCAN", "starting_structure": "a guess, made by putting other elements into another crystal's structure, and relaxing or resizing it with learned potentials"}, "values": {"mean_charges_e": {"La": 1.34, "Rh": -1.24, "Ir": -1.55}, "mean_basin_volumes_Å3": {"La": 22.6, "Rh": 26.2, "Ir": 28.9}}, "ground_state": {"method": "r²SCAN", "program": "our DFT code", "energy_above_hull_meV_per_atom": 0, "magnetic_order": "none"}, "run_times": {"this_property": ["Our DFT code, r²SCAN single point with Bader charges (12 atoms, 324 k-points): 22 s on 16 vCPUs (AMD EPYC)."]}}